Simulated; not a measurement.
{"formula": "Ba5NbN5", "space_group": "Pbcm", "property": "Bader charges", "method": {"name": "r²SCAN, with Bader's analysis of the density", "program": "our DFT code", "known_error": "In our tests on over 100 crystals, our DFT code's and VASP's mean charges of an element differed by 0.01 e in the median, and by about 0.3 e at most, in perchlorates, where our DFT code's match a calculation with all the electrons."}, "notes": ["Sites are numbered by element in the order of the structure's list, and are given only where an element's atoms differ by 0.05 e or more.", "A Bader charge is not an oxidation state: in a salt it's usually smaller, and in an alloy it also counts how the atoms share the space.", "Our own script averages the atoms' charges, and gives any maximum of the density on a bond between two like atoms of a non-metal or metalloid to those atoms.", "The remaining notes are on the crystal's structure and ground state.", "The gap in r²SCAN is typically 20 to 30% too narrow, by our tests."], "structure": {"cell": {"a": 6.752, "b": 18.856, "c": 7.676}, "sites": [["Ba", "4c", 0.0381, 0.25, 0], ["Ba", "4d", 0.1914, 0.0793, 0.25], ["Ba", "4d", 0.4943, 0.2342, 0.25], ["Ba", "8e", 0.278, 0.5728, 0.0077], ["Nb", "4d", 0.2846, 0.409, 0.25], ["N", "4d", 0.0216, 0.4553, 0.25], ["N", "4d", 0.1563, 0.6825, 0.25], ["N", "4d", 0.4808, 0.485, 0.25], ["N", "8e", 0.3467, 0.1491, 0.5421]], "relaxed_in": "r²SCAN", "starting_structure": "a guess, made by putting other elements into another crystal's structure, and relaxing or resizing it with learned potentials"}, "values": {"mean_charges_e": {"Ba": 1.32, "Nb": 2.16, "N": -1.75}, "charges_of_unlike_sites_e": {"Ba1": 1.26, "Ba2": 1.35, "Ba3": 1.3, "Ba4": 1.35, "N1": -1.75, "N2": -1.85, "N3": -1.7, "N4": -1.74}, "mean_basin_volumes_Å3": {"Ba": 26.6, "Nb": 12.8, "N": 19.7}}, "ground_state": {"method": "r²SCAN", "program": "our DFT code", "energy_above_hull_meV_per_atom": 2, "magnetic_order": "none"}, "run_times": {"this_property": ["Our DFT code, r²SCAN single point with Bader charges (44 atoms, 40 k-points): 26 s on 16 vCPUs (AMD EPYC)."]}}